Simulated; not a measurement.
{"material": "F-43m InSb(110) on Cmcm BaZnOS(110)", "family": "junctions of semiconductors and insulators", "design": {"substrate": "BaZnOS", "film": "InSb", "fit": 1}, "method": "One abrupt interface between two stoichiometric slabs in vacuum, at 0 K, with the film strained to the substrate. Indices are on the axes of each space group's standard setting. Each crystal was relaxed beforehand in r²SCAN+rVV10 in VASP. The learned potential PET-MAD ranked its faces and endings, and with D3 chose the arrangement, and but for magnetic metals and some other magnets set the film's thinning and inner displacements and each slab's far face, which DFT holds as they are. r²SCAN+rVV10 in our DFT code (PAW, 480 eV, dipole correction) relaxed up to 6 Å on each side of the interface, and the same atoms of each slab alone, for up to three pairs of endings. The values are those of the pair with the highest work of separation less the cost of its two cuts, which is the potential's less what the bare slabs gain in DFT. Band edges are those of the unstrained bulk crystals in HSE06, plus any spin–orbit shift from r²SCAN in VASP, lined up by the atoms' potentials in each slab's middle, and followed to the interface along any field there.", "check_against_measurements": {"summary": "The valence offsets were compared with published measurements on 103 pairs, whatever face was measured, and the conduction offsets on 40, many of them derived from measured gaps. They were 0.91 and 0.93 eV off (root mean square). Half of the valence offsets were within 0.38 eV, but 19 missed by over 1 eV, and the worst by 3.9 eV. Sorted afterwards, those with a face that is said to be made neutral by a partly filled plane, or with a warning of a field, did no better than predicting no change, and those with a gap of over 6 eV were about 1.2 eV off. The work and the dipole are unchecked. About a fifth of the library was added after this comparison: most of its magnets, ordered alloys and semimetals, every crystal of over 24 atoms, and those with Pr, Nd or a noble gas.", "properties": {"valence offset": {"bar": "missed, with a mean error in a change of 0.92 eV, against a bar of 0.35 and 1.76 for predicting no change", "least_change_taken_as_resolved": "0.95 eV"}, "conduction offset": {"bar": "missed, with a mean error in a change of 0.70 eV, against a bar of 0.35 and 1.42 for predicting no change", "least_change_taken_as_resolved": "0.95 eV"}}}, "known_limit": "Our DFT code often warns that a k-mesh, which is shifted off Γ, lacks the crystal's symmetry. For 107 bulk crystals with that warning, the HSE06 gaps were within 0.1 eV of VASP's. Its effect on the slabs is untested.", "warnings": ["Nothing tests how far the two crystals would react in time, or whether this interface could be grown. Other faces, endings or oxygen contents can give very different values."], "caution": "Some of these results are doubtful; see the notes after them.", "substrate": {"formula": "BaZnOS", "space_group": "Cmcm", "lattice_lengths_A": [3.932, 12.838, 6.094], "face": "(110)", "cells_in_the_ending": 1, "outer_planes_before_relaxing": "Zn, O₂ at 0.4 Å, Zn at 0.7 Å, S at 1.5 Å", "on_the_relaxed_bare_face": "each element's outermost atom lies at a depth of 0.0 Å for Zn, 0.4 Å for O, 1.1 Å for S and 1.5 Å for Ba", "hse06_gap_eV": 3.38, "r2scan_rvv10_gap_without_spin_orbit_coupling_eV": 2.62, "spin_orbit_coupling_included": true, "bare_ionisation_energy_eV": 5.3, "bare_electron_affinity_eV": 1.92}, "film": {"formula": "InSb", "space_group": "F-43m", "lattice_lengths_A": [6.528, 6.528, 6.528], "face": "(110)", "cells_in_the_ending": 1, "outer_planes_before_relaxing": "InSb, InSb at 2.3 Å", "on_the_relaxed_bare_face": "each element's outermost atom lies at a depth of 0.0 Å for Sb and 0.8 Å for In", "note": "The lattice lengths are the unstrained crystal's, and the bare levels the strained film's.", "hse06_gap_eV": 0.09, "r2scan_rvv10_gap_without_spin_orbit_coupling_eV": 0.09, "spin_orbit_coupling_included": true, "bare_ionisation_energy_eV": 4.62, "bare_electron_affinity_eV": 4.53}, "fit": "4 cells of InSb(110) on 3 of BaZnOS(110), with [001] along [1-10], in 122.7 Å² and 200 atoms; the film is strained by +2.8% and −1.0% in the plane and −1.0% along its normal", "values": {"valence_offset_eV": 1.22, "conduction_offset_eV": -2.07, "work_of_separation_J_per_m2": 0.87, "shortest_distance_across_A": 2.2, "interface_dipole_eV": 0.55, "alignment": "straddling (type I), with the lower conduction edge in InSb and the higher valence edge in InSb"}, "standard_errors": {}, "definitions": {"valence_offset_eV": "The film's valence edge less the substrate's.", "conduction_offset_eV": "The film's conduction edge less the substrate's.", "work_of_separation_J_per_m2": "The energy to part the interface into two relaxed slabs, with the film still strained.", "shortest_distance_across_A": "The shortest distance between an atom of the substrate and one of the film.", "interface_dipole_eV": "How far joining raises the film's levels against the substrate's, from where a common vacuum level puts them."}, "search": ["the learned potential PET-MAD, with D3's dispersion, relaxed 48 placings of 3 pairs of endings, and has a work of separation of 0.86 J/m² for this one", "BaZnOS ends, before relaxing and in one cell of its face, in Zn, O₂ at 0.4 Å, Zn at 0.7 Å, S at 1.5 Å", "InSb ends, before relaxing and in one cell of its face, in InSb, InSb at 2.3 Å"], "other_endings": ["in the same DFT with BaZnOS ending in Ba, S at 0.3 Å, Zn at 1.1 Å, O₂ at 1.5 Å, which ranks 0.15 J/m² behind: valence offset +0.80 eV, conduction offset −2.49 eV, dipole +0.80 eV and work of separation 0.81 J/m², with a bare ionisation energy of 4.62 eV for BaZnOS and In–S nearest across (its joined cell's furthest atom, of In, moved 1.14 Å)", "in the same DFT with BaZnOS ending in S, Ba at 0.3 Å, Ba at 1.1 Å, S at 1.5 Å, which ranks 0.30 J/m² behind: valence offset +1.61 eV, conduction offset −1.68 eV, dipole +1.12 eV and work of separation 0.58 J/m², with a bare ionisation energy of 5.11 eV for BaZnOS and In–S nearest across (its joined cell's furthest atom, of In, moved 0.89 Å)"], "bonding": "shortest distance across 2.20 Å (In–O, the film's atom first); contacts within 1.17 times their covalent radii and 0.7 Å of both atoms' shortest: In–O 3.3 per nm² at 2.20–2.21 Å, Sb–Zn 3.3 per nm² at 2.73–2.85 Å, In–Zn 1.6 per nm² at 2.80 Å", "structure": {"cell_A": [[0.0, 6.713, 0.0], [-18.283, 0.0, 0.0], [0.0, 0.0, 53.76]], "symbols": "S Ba Ba S Zn O O Zn S Ba Ba S Zn O O Zn S Ba Ba S Zn O O Zn S Ba Ba S Zn O O Zn S Ba Ba S Zn O O Zn S Ba Ba S Zn O O Zn S Ba Ba S Zn O O Zn S Ba Ba S Zn O O Zn S Ba Ba S Zn O O Zn S Ba Ba S Zn O O Zn S Ba Ba S Zn O O Zn S Ba Ba S Zn O O Zn S Ba Ba S Zn O O Zn S Ba Ba S Zn O O Zn S Ba Ba S Zn O O Zn In Sb In Sb In Sb In Sb In Sb In Sb In Sb In Sb In Sb In Sb In Sb In Sb In Sb In Sb In Sb In Sb In Sb In Sb In Sb In Sb In Sb In Sb In Sb In Sb In Sb In Sb In Sb In Sb In Sb In Sb In Sb In Sb In Sb In Sb In Sb In Sb In Sb In Sb In Sb In Sb", "substrate_atoms": 120, "positions_from_the_learned_potential_A": [[-10.67, 3.46, 6.69], [-7.62, 2.95, 7.27], [-10.67, 0.07, 7.94], [-7.62, 6.02, 8.03], [-10.67, 3.24, 8.96], [-9.13, 2.08, 9.44], [-12.21, 2.08, 9.44], [-7.62, 0.82, 9.76], [-10.66, 5.02, 10.51], [-7.62, 3.99, 10.89], [-10.67, 1.37, 11.66], [-7.62, 0.29, 12.01], [-10.67, 4.47, 12.78], [-9.14, 3.26, 13.15], [-12.19, 3.26, 13.15], [-7.62, 2.05, 13.52], [-10.67, 6.21, 14.3], [-7.62, 5.15, 14.63], [-10.67, 2.52, 15.43], [-7.62, 1.46, 15.76], [-10.67, 5.62, 16.54], [-9.14, 4.41, 16.91], [-12.19, 4.41, 16.91], [-7.62, 3.2, 17.28], [-10.67, 0.65, 18.06], [-7.62, 6.3, 18.39], [-10.67, 3.67, 19.19], [-7.62, 2.61, 19.52], [-10.66, 0.05, 20.32], [-9.14, 5.54, 20.63], [-12.17, 5.57, 20.6], [-7.6, 4.37, 21.02], [-10.7, 1.76, 21.9], [-7.62, 0.74, 22.15], [-10.65, 4.68, 22.98], [-7.45, 3.65, 23.17], [-10.45, 1.03, 24.1], [-9.12, 6.4, 24.01], [-12.15, 0.09, 24.68], [-7.68, 5.36, 24.62], [-4.57, 3.46, 6.69], [-1.52, 2.95, 7.27], [-4.57, 0.07, 7.94], [-1.53, 6.02, 8.03], [-4.57, 3.24, 8.96], [-3.03, 2.08, 9.44], [-6.12, 2.08, 9.44], [-1.52, 0.82, 9.76], [-4.57, 5.02, 10.51], [-1.52, 3.99, 10.89], [-4.57, 1.37, 11.66], [-1.53, 0.29, 12.01], [-4.57, 4.47, 12.78], [-3.05, 3.26, 13.15], [-6.09, 3.26, 13.15], [-1.52, 2.05, 13.52], [-4.57, 6.21, 14.3], [-1.52, 5.15, 14.63], [-4.57, 2.52, 15.43], [-1.52, 1.46, 15.76], [-4.57, 5.62, 16.54], [-3.05, 4.41, 16.91], [-6.09, 4.41, 16.91], [-1.52, 3.2, 17.28], [-4.57, 0.65, 18.06], [-1.52, 6.3, 18.39], [-4.57, 3.67, 19.19], [-1.52, 2.61, 19.52], [-4.57, 0.05, 20.31], [-3.06, 5.55, 20.62], [-6.08, 5.55, 20.62], [-1.53, 4.37, 21.02], [-4.57, 1.66, 21.98], [-1.52, 0.74, 22.15], [-4.57, 4.76, 22.98], [-1.69, 3.65, 23.17], [-4.57, 1.01, 24.24], [-2.9, 6.68, 24.59], [-6.23, 6.68, 24.59], [-1.45, 5.36, 24.63], [-16.76, 3.46, 6.69], [-13.71, 2.95, 7.27], [-16.76, 0.07, 7.94], [-13.71, 6.02, 8.03], [-16.76, 3.24, 8.96], [-15.22, 2.08, 9.44], [-0.02, 2.08, 9.44], [-13.71, 0.82, 9.76], [-16.76, 5.02, 10.51], [-13.71, 3.99, 10.89], [-16.76, 1.37, 11.66], [-13.71, 0.29, 12.01], [-16.76, 4.47, 12.78], [-15.24, 3.26, 13.15], [0.0, 3.26, 13.15], [-13.71, 2.05, 13.52], [-16.76, 6.21, 14.3], [-13.71, 5.15, 14.63], [-16.76, 2.52, 15.43], [-13.71, 1.46, 15.76], [-16.76, 5.62, 16.54], [-15.24, 4.41, 16.91], [0.0, 4.41, 16.91], [-13.71, 3.2, 17.28], [-16.76, 0.65, 18.06], [-13.71, 6.3, 18.39], [-16.76, 3.67, 19.19], [-13.71, 2.61, 19.52], [-16.77, 0.05, 20.32], [-15.25, 5.58, 20.61], [-18.28, 5.53, 20.62], [-13.71, 4.42, 20.98], [-16.73, 1.76, 21.9], [-13.72, 0.85, 22.33], [-16.77, 4.69, 22.99], [-13.71, 3.96, 23.18], [-16.98, 1.03, 24.11], [-15.27, 0.09, 24.68], [-0.02, 6.4, 24.01], [-13.71, 5.58, 24.9], [-13.73, 4.82, 46.24], [-11.44, 6.21, 47.07], [-11.43, 0.95, 44.6], [-13.72, 2.62, 44.52], [-13.73, 4.35, 42.26], [-11.44, 6.03, 42.26], [-11.44, 1.0, 39.98], [-13.73, 2.67, 39.98], [-13.73, 4.35, 37.69], [-11.44, 6.03, 37.69], [-11.44, 1.0, 35.41], [-13.73, 2.67, 35.41], [-13.73, 4.35, 33.12], [-11.44, 6.03, 33.12], [-11.44, 1.0, 30.84], [-13.73, 2.67, 30.84], [-13.73, 4.52, 28.81], [-11.41, 6.06, 28.6], [-11.76, 1.23, 26.54], [-13.7, 3.24, 26.4], [-0.01, 4.82, 46.24], [-16.01, 6.21, 47.07], [-16.0, 0.95, 44.6], [-0.01, 2.62, 44.52], [-0.01, 4.35, 42.26], [-16.01, 6.03, 42.26], [-16.01, 1.0, 39.98], [-0.01, 2.67, 39.98], [-0.01, 4.35, 37.69], [-16.01, 6.03, 37.69], [-16.01, 1.0, 35.41], [-0.01, 2.67, 35.41], [-0.01, 4.35, 33.12], [-16.01, 6.03, 33.12], [-16.01, 1.0, 30.84], [-0.01, 2.67, 30.84], [-18.24, 4.26, 28.46], [-16.03, 6.07, 28.59], [-15.66, 1.24, 26.53], [-18.17, 2.74, 26.01], [-4.58, 4.82, 46.24], [-2.3, 6.21, 47.07], [-2.29, 0.95, 44.6], [-4.58, 2.62, 44.52], [-4.58, 4.35, 42.26], [-2.3, 6.03, 42.26], [-2.3, 1.0, 39.98], [-4.58, 2.67, 39.98], [-4.58, 4.35, 37.69], [-2.3, 6.03, 37.69], [-2.3, 1.0, 35.41], [-4.58, 2.67, 35.41], [-4.58, 4.35, 33.12], [-2.3, 6.03, 33.12], [-2.3, 1.0, 30.84], [-4.58, 2.67, 30.84], [-4.58, 4.41, 28.57], [-2.24, 6.02, 28.49], [-2.31, 1.2, 26.33], [-4.57, 2.94, 26.12], [-9.15, 4.82, 46.24], [-6.87, 6.21, 47.07], [-6.86, 0.95, 44.6], [-9.15, 2.62, 44.52], [-9.15, 4.35, 42.26], [-6.87, 6.03, 42.26], [-6.87, 1.0, 39.98], [-9.15, 2.67, 39.98], [-9.15, 4.35, 37.69], [-6.87, 6.03, 37.69], [-6.87, 1.0, 35.41], [-9.15, 2.67, 35.41], [-9.15, 4.35, 33.12], [-6.87, 6.03, 33.12], [-6.87, 1.0, 30.84], [-9.15, 2.67, 30.84], [-9.2, 4.26, 28.46], [-6.92, 6.02, 28.49], [-6.83, 1.2, 26.33], [-9.25, 2.73, 26.01]], "relaxed_positions_A": [[-10.67, 3.46, 6.69], [-7.62, 2.95, 7.27], [-10.67, 0.07, 7.94], [-7.62, 6.02, 8.03], [-10.67, 3.24, 8.96], [-9.13, 2.08, 9.44], [-12.21, 2.08, 9.44], [-7.62, 0.82, 9.76], [-10.66, 5.02, 10.51], [-7.62, 3.99, 10.89], [-10.67, 1.37, 11.66], [-7.62, 0.29, 12.01], [-10.67, 4.47, 12.78], [-9.14, 3.26, 13.15], [-12.19, 3.26, 13.15], [-7.62, 2.05, 13.52], [-10.67, 6.21, 14.3], [-7.62, 5.15, 14.63], [-10.67, 2.52, 15.43], [-7.62, 1.46, 15.76], [-10.67, 5.62, 16.54], [-9.14, 4.41, 16.91], [-12.19, 4.41, 16.91], [-7.62, 3.2, 17.28], [-10.67, 0.65, 18.06], [-7.62, 6.3, 18.39], [-10.67, 3.67, 19.19], [-7.62, 2.61, 19.52], [-10.66, 0.04, 20.31], [-9.14, 5.54, 20.66], [-12.17, 5.58, 20.63], [-7.6, 4.37, 21.02], [-10.7, 1.76, 21.89], [-7.63, 0.76, 22.12], [-10.64, 4.7, 22.98], [-7.45, 3.65, 23.2], [-10.48, 1.02, 24.07], [-9.12, 6.43, 24.04], [-12.16, 0.08, 24.69], [-7.66, 5.39, 24.59], [-4.57, 3.46, 6.69], [-1.52, 2.95, 7.27], [-4.57, 0.07, 7.94], [-1.53, 6.02, 8.03], [-4.57, 3.24, 8.96], [-3.03, 2.08, 9.44], [-6.12, 2.08, 9.44], [-1.52, 0.82, 9.76], [-4.57, 5.02, 10.51], [-1.52, 3.99, 10.89], [-4.57, 1.37, 11.66], [-1.53, 0.29, 12.01], [-4.57, 4.47, 12.78], [-3.05, 3.26, 13.15], [-6.09, 3.26, 13.15], [-1.52, 2.05, 13.52], [-4.57, 6.21, 14.3], [-1.52, 5.15, 14.63], [-4.57, 2.52, 15.43], [-1.52, 1.46, 15.76], [-4.57, 5.62, 16.54], [-3.05, 4.41, 16.91], [-6.09, 4.41, 16.91], [-1.52, 3.2, 17.28], [-4.57, 0.65, 18.06], [-1.52, 6.3, 18.39], [-4.57, 3.67, 19.19], [-1.52, 2.61, 19.52], [-4.57, 0.05, 20.3], [-3.06, 5.55, 20.64], [-6.08, 5.55, 20.64], [-1.54, 4.37, 21.02], [-4.57, 1.69, 21.95], [-1.51, 0.75, 22.12], [-4.57, 4.78, 22.97], [-1.69, 3.65, 23.19], [-4.57, 1.04, 24.18], [-2.92, 6.72, 24.58], [-6.22, 6.72, 24.58], [-1.48, 5.39, 24.59], [-16.76, 3.46, 6.69], [-13.71, 2.95, 7.27], [-16.76, 0.07, 7.94], [-13.71, 6.02, 8.03], [-16.76, 3.24, 8.96], [-15.22, 2.08, 9.44], [-0.02, 2.08, 9.44], [-13.71, 0.82, 9.76], [-16.76, 5.02, 10.51], [-13.71, 3.99, 10.89], [-16.76, 1.37, 11.66], [-13.71, 0.29, 12.01], [-16.76, 4.47, 12.78], [-15.24, 3.26, 13.15], [0.0, 3.26, 13.15], [-13.71, 2.05, 13.52], [-16.76, 6.21, 14.3], [-13.71, 5.15, 14.63], [-16.76, 2.52, 15.43], [-13.71, 1.46, 15.76], [-16.76, 5.62, 16.54], [-15.24, 4.41, 16.91], [0.0, 4.41, 16.91], [-13.71, 3.2, 17.28], [-16.76, 0.65, 18.06], [-13.71, 6.3, 18.39], [-16.76, 3.67, 19.19], [-13.71, 2.61, 19.52], [-16.77, 0.04, 20.31], [-15.25, 5.59, 20.63], [-18.28, 5.54, 20.66], [-13.71, 4.42, 20.98], [-16.73, 1.77, 21.89], [-13.71, 0.82, 22.3], [-16.78, 4.7, 22.98], [-13.71, 3.94, 23.18], [-16.95, 1.02, 24.07], [-15.26, 0.09, 24.69], [-0.02, 6.43, 24.04], [-13.71, 5.55, 24.9], [-13.71, 4.79, 46.27], [-11.43, 6.18, 47.1], [-11.42, 0.91, 44.63], [-13.71, 2.59, 44.55], [-13.71, 4.32, 42.29], [-11.43, 6.0, 42.29], [-11.43, 0.96, 40.01], [-13.71, 2.64, 40.01], [-13.71, 4.32, 37.72], [-11.43, 6.0, 37.72], [-11.43, 0.96, 35.44], [-13.71, 2.64, 35.44], [-13.71, 4.32, 33.15], [-11.43, 6.0, 33.15], [-11.43, 0.96, 30.87], [-13.71, 2.64, 30.87], [-13.72, 4.48, 28.84], [-11.41, 6.02, 28.61], [-11.75, 1.19, 26.56], [-13.71, 3.19, 26.43], [-0.0, 4.79, 46.27], [-16.0, 6.18, 47.1], [-15.99, 0.91, 44.63], [0.0, 2.59, 44.55], [-0.0, 4.32, 42.29], [-16.0, 6.0, 42.29], [-16.0, 0.96, 40.01], [-0.0, 2.64, 40.01], [-0.0, 4.32, 37.72], [-16.0, 6.0, 37.72], [-16.0, 0.96, 35.44], [-0.0, 2.64, 35.44], [-0.0, 4.32, 33.15], [-16.0, 6.0, 33.15], [-16.0, 0.96, 30.87], [-0.0, 2.64, 30.87], [-18.23, 4.22, 28.48], [-16.02, 6.02, 28.61], [-15.68, 1.19, 26.56], [-18.15, 2.69, 26.04], [-4.57, 4.79, 46.27], [-2.28, 6.18, 47.1], [-2.28, 0.91, 44.63], [-4.57, 2.59, 44.55], [-4.57, 4.32, 42.29], [-2.29, 6.0, 42.29], [-2.29, 0.96, 40.01], [-4.57, 2.64, 40.01], [-4.57, 4.32, 37.72], [-2.29, 6.0, 37.72], [-2.29, 0.96, 35.44], [-4.57, 2.64, 35.44], [-4.57, 4.32, 33.15], [-2.29, 6.0, 33.15], [-2.29, 0.96, 30.87], [-4.57, 2.64, 30.87], [-4.57, 4.41, 28.61], [-2.22, 6.0, 28.49], [-2.3, 1.19, 26.34], [-4.57, 2.92, 26.16], [-9.14, 4.79, 46.27], [-6.86, 6.18, 47.1], [-6.85, 0.91, 44.63], [-9.14, 2.59, 44.55], [-9.14, 4.32, 42.29], [-6.86, 6.0, 42.29], [-6.86, 0.96, 40.01], [-9.14, 2.64, 40.01], [-9.14, 4.32, 37.72], [-6.86, 6.0, 37.72], [-6.86, 0.96, 35.44], [-9.14, 2.64, 35.44], [-9.14, 4.32, 33.15], [-6.86, 6.0, 33.15], [-6.86, 0.96, 30.87], [-9.14, 2.64, 30.87], [-9.19, 4.22, 28.48], [-6.93, 6.0, 28.49], [-6.84, 1.19, 26.34], [-9.28, 2.69, 26.04]], "largest_force_eV_per_A": 0.044}, "notes_on_the_results": {"warnings": ["r²SCAN inverts InSb's bands, at least with spin–orbit coupling, so its shifts are those of its p and s levels at Γ, which were told apart once beforehand. Its edges are less sure for that."]}, "run_times": ["structure search with the learned potential PET-MAD and D3 (200 atoms): 499 s on 16 vCPUs (AMD EPYC).", "r²SCAN+rVV10 potentials and edges of a bulk crystal in our DFT code, 2 runs (2 to 8 atoms): 5 to 7 s each on 16 vCPUs (AMD EPYC, Intel Xeon).", "HSE06 band edges of a bulk crystal in our DFT code, 2 runs (2 to 8 atoms): 6 to 10 s each on 16 vCPUs (AMD EPYC).", "r²SCAN+rVV10 relaxation of a slab in our DFT code, 3 runs (200 atoms): 553 to 1,021 s each on 60 vCPUs (Intel Xeon).", "r²SCAN+rVV10 single point of a slab in our DFT code, 3 runs (200 atoms): 250 to 633 s each on 60 vCPUs (Intel Xeon).", "r²SCAN+rVV10 relaxation of a slab in our DFT code, 4 runs (80 to 120 atoms): 177 to 372 s each on 16 vCPUs (Intel Xeon).", "r²SCAN+rVV10 single point of a slab in our DFT code, 4 runs (80 to 120 atoms): 133 to 212 s each on 16 vCPUs (Intel Xeon)."]}